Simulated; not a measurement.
{"property": "segregation of a dopant, solute or vacancy to a planar fault", "host": "Ge", "host_structure": "diamond-cubic", "fault": "coherent twin boundary on (1 1 1)", "guest": "Al on a site of Ge, at a charge of −1", "series": ["Guests on sites of Ge at the coherent twin boundary on (1 1 1) in diamond-cubic Ge"], "definition": "A segregation energy is that of the cell with the guest at a site, less that with it at the reference, 7.8 Å from the fault's middle. A negative one means that the fault binds the guest. The cell has a uniform background of opposite charge, and no free carriers. The record is for this charge alone, which needn't be the stable one.", "method": "r²SCAN in VASP 6.6.1, with plane waves and PAW, in a fixed periodic cell of 240 sites, in which the faults lie 16 Å apart and the guest 13.9 Å from its images. The learned potential PET-MAD, which knows no charge, relaxed 20 starts, with the guest or its neighbours pushed off each site. r²SCAN relaxed every atom, from each ideal site, shaken and without symmetry. It took the PAW files Ge and Al, and our own optimiser moved the atoms. Any Bader charges are critic2's, on VASP's grid, and any moments are within the PAW spheres. The plane waves had a cutoff of 350 eV, with Gaussian smearing of 0.01 eV, and energies are taken to zero width. The k-mesh was 2×2×1, shifted off Γ. Each final structure was run with and without spin, unless it had closed shells and a gap of over 0.4 eV, and the lower state kept. HSE06 and PBEsol repeated the main sites as single points on r²SCAN's structures, at 350 and 350 eV. The structures were scaled by 1.004 for PBEsol, which brings the pure host to that functional's own volume. HSE06 began from r²SCAN's spin, at the one k-point (¼, ¼, ¼) and with a coarser grid for the orbitals, and its energies add r²SCAN's change from those to its own mesh and grid. There is no spin–orbit coupling, and no vibration or temperature. Neighbours are listed out to 3.00 Å, or to 1.22 times the nearest one's distance if that is more. The clean fault's and the perfect crystal's values are from smaller cells, with their own meshes and cutoffs. VASP's warning BRMIX is harmless where it comes from starting a charged cell with neutral atoms' densities.", "known_errors": "No segregation energy has been checked against a measurement. Wider or longer cells moved ten guests' energies by 0.003 eV (3%) on average, and at most by 0.019. A search with about three times the starts, and harder shakes, changed one of 32 cases drawn at random by over 0.01 eV: an interstitial H, by 0.08. None of those guests had a lone pair. Any checks and tests that are quoted were made in another program, our DFT code, on like cells. On 33 cases in semiconductors, the two programs' segregation energies differed on average by 0.005 eV (2%) in r²SCAN and 0.004 (2%) in HSE06, and at most by 0.04 of 1.5 eV.", "segregation_energy_on_the_site_nearest_the_fault's_middle_eV": {"r2SCAN": 0.006, "HSE06": 0.005, "PBEsol": 0.008}, "agreement": "Every method is within 0.01 of zero.", "lowest_site_near_the_fault": {"height_ang": -4.52, "segregation_energy_eV": {"r2SCAN": -0.002, "HSE06": -0.002, "PBEsol": -0.003}}, "sites": [{"height_ang": -1.24, "segregation_energy_eV": {"r2SCAN": 0.006, "HSE06": 0.005, "PBEsol": 0.008}, "r2SCAN": {"without_the_guest": {"stacking": "hexagonal", "neighbours_ang": "3 Ge at 2.460, 1 Ge at 2.479"}, "neighbours_ang": "3 Ge at 2.452, 1 Ge at 2.470", "move_off_the_site_ang": 0.01, "bader_charge_e": 1.8, "gap_on_a_mesh_that_misses_the_band_edges_eV": 0.78}}, {"height_ang": -2.06, "segregation_energy_eV": {"r2SCAN": 0.007, "HSE06": 0.006, "PBEsol": 0.007}, "r2SCAN": {"without_the_guest": {"stacking": "cubic", "neighbours_ang": "4 Ge at 2.459"}, "neighbours_ang": "4 Ge at 2.452", "move_off_the_site_ang": 0.01, "bader_charge_e": 1.8, "gap_on_a_mesh_that_misses_the_band_edges_eV": 0.78}}, {"height_ang": -4.52, "segregation_energy_eV": {"r2SCAN": -0.002, "HSE06": -0.002, "PBEsol": -0.003}, "r2SCAN": {"without_the_guest": {"stacking": "cubic", "neighbours_ang": "4 Ge at 2.458"}, "neighbours_ang": "4 Ge at 2.450", "move_off_the_site_ang": 0.0, "bader_charge_e": 1.8, "gap_on_a_mesh_that_misses_the_band_edges_eV": 0.81}}, {"height_ang": -5.33, "segregation_energy_eV": {"r2SCAN": 0.003}, "r2SCAN": {"without_the_guest": {"stacking": "cubic", "neighbours_ang": "4 Ge at 2.459"}, "neighbours_ang": "4 Ge at 2.451", "move_off_the_site_ang": 0.0, "bader_charge_e": 1.8, "gap_on_a_mesh_that_misses_the_band_edges_eV": 0.81}}, {"height_ang": -7.79, "role": "the reference", "stands_at_eV": 0.0, "r2SCAN": {"without_the_guest": {"stacking": "cubic", "neighbours_ang": "4 Ge at 2.459"}, "neighbours_ang": "4 Ge at 2.451", "move_off_the_site_ang": 0.0, "bader_charge_e": 1.8, "gap_on_a_mesh_that_misses_the_band_edges_eV": 0.82}}], "clean_fault_r2SCAN": {"energy_mJ_per_m2": 33.8, "expansion_along_the_normal_ang": 0.009, "volume_for_each_site_ang3": 22.92}, "perfect_crystal_r2SCAN": {"space_group": "Fd-3m (227)", "unstrained_cell_to_which_the_indices_refer": {"a_ang": 5.68, "b_ang": 5.68, "c_ang": 5.68, "alpha": 90.0, "beta": 90.0, "gamma": 90.0}, "bulk_modulus_at_fixed_shape_and_sites_GPa": 73, "unstrained_gap_on_its_own_denser_mesh_eV": 0.37}, "structures_r2SCAN": {"about": "The atoms are those nearest the guest, in Å from it, with z along the fault's normal.", "cell_ang": [[12.049, -6.957, 0.0], [0.0, 13.913, 0.0], [0.0, 0.0, 32.812]], "at_a_height_of_-1.24_ang": ["Al 0.000 0.000 0.000", "Ge 1.999 1.154 -0.825", "Ge -0.001 -2.310 -0.825", "Ge -2.001 1.154 -0.826", "Ge 0.000 0.000 2.470", "Ge 1.990 -3.490 -0.024", "Ge 2.028 3.469 -0.024", "Ge 4.018 0.022 -0.024", "Ge -2.028 3.468 -0.024", "Ge -1.991 -3.491 -0.023", "Ge -4.019 0.022 -0.024", "Ge -2.025 1.169 -3.271", "Ge 2.025 1.170 -3.272", "Ge 0.000 -2.339 -3.272", "Ge 1.993 1.151 3.308", "Ge -0.001 -2.303 3.308", "Ge -1.995 1.151 3.308"], "at_the_reference": ["Al 0.000 0.000 0.000", "Ge 2.001 1.155 -0.813", "Ge -0.001 -2.312 -0.813", "Ge -2.003 1.155 -0.814", "Ge 0.000 0.000 2.452", "Ge -1.992 -1.151 3.288", "Ge 2.025 1.170 -3.263", "Ge 1.994 -1.151 3.288", "Ge -0.001 -2.339 -3.263", "Ge 0.001 2.302 3.288", "Ge -2.026 1.169 -3.263", "Ge 1.991 -3.489 -0.015", "Ge 2.026 3.469 -0.014", "Ge 4.018 0.020 -0.014", "Ge -1.992 -3.490 -0.015", "Ge -4.018 0.020 -0.015", "Ge -2.026 3.469 -0.015"]}, "run_times": ["r²SCAN relaxation of the perfect crystal, in VASP (2 atoms): 169 s on 16 vCPUs (AMD EPYC).", "r²SCAN relaxation of a fault, with single points of it and of the perfect crystal, in VASP (20 atoms): 282 s on 32 vCPUs (AMD EPYC).", "a search of a guest's sites and forms on the learned potential PET-MAD (240 atoms): 95 s on 16 vCPUs (AMD EPYC).", "r²SCAN runs of the wide cell without a guest, in VASP, 2 runs (240 atoms): 644 to 3,998 s each on 32 vCPUs (AMD EPYC, Intel Xeon).", "r²SCAN relaxation and single point of a guest at one site, in VASP, 5 runs (240 atoms): 2,171 to 2,738 s each on 32 vCPUs (AMD EPYC).", "HSE06 single points on r²SCAN's structures, in VASP, 4 runs (240 atoms): 3,864 to 6,303 s each on 32 vCPUs (AMD EPYC, Intel Xeon).", "PBEsol search for the perfect crystal's volume, in VASP (2 atoms): 15 s on 16 vCPUs (AMD EPYC).", "PBEsol single points on r²SCAN's structures, in VASP, 4 runs (240 atoms): 334 to 431 s each on 32 vCPUs (AMD EPYC, Intel Xeon)."]}